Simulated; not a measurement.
{"property": "nucleation of a metal on a surface: a small cluster, flat against heaped", "metal": "Cu", "atoms": 3, "substrate": "bare Si(100), with buckled dimers (p(2×2))", "series": ["Cu clusters on bare Si(100), with buckled dimers (p(2×2)), by the number of atoms", "Clusters of 3 atoms on bare Si(100), with buckled dimers (p(2×2)), by the metal", "Clusters of 3 Cu atoms, by the substrate"], "slab": "The slab was cut from the bulk crystal, with 7 atomic layers and an H-capped back. The lowest 2 layers and their H are held. Its cell has 72 atoms. The p(2×2) buckling stands in for the real face's closely related c(4×2).", "method": "Plane-wave PAW DFT, with a dipole correction, a 2×2 k-mesh shifted off Γ and 0.03 eV of Gaussian smearing, from which the energies are extrapolated to none. r²SCAN+rVV10 (cutoff 510 eV) chose the structures. PBEsol (510 eV) and rev-vdW-DF2 (510 eV) relaxed those again wherever they give a value, with no wider search. All are on r²SCAN+rVV10's lattice. In the DFT code each final energy had a search for lower electronic states with collinear spins, which doesn't try every magnetic order. There is no spin–orbit, zero-point or thermal term, and no vibrations were calculated. The free atom is in each method's lowest state, which needn't be the real atom's.", "search": "The learned potentials PET-MAD-S v1.6.0 and PET-OMat-S v1.0.0 (with D3) and a third one relaxed 434 random, grown and altered starts, some of them as deep as the lone adatom, and any that split or came within 4.3 Å of its periodic image was dropped. r²SCAN+rVV10 at 450 eV on a 1×1 k-mesh shifted off Γ began to relax 33 of their low structures, and went on with 10, of which 2 had the full settings. A potential also chose some of the relaxations' steps, but every structure here ends on DFT's own forces (at most 0.06 eV/Å, or 0.08 in the other relaxed methods). HSE06+D3(BJ)'s values for the lone adatom are from another structure, which another search had chosen, and which is 0.10 eV lower in that method. The lone adatom was relaxed from a structure that another search had found.", "definitions": "A cluster is heaped if an atom sits on top of others, or stands over 1.2 Å above one and clearly further from the slab, so an upright one counts. Any other is called flat, and can be tilted, puckered or even three-dimensional. Either may be a saddle. One under which a bond of the slab has parted counts apart, as reacted. Reactions, alloying and defects weren't searched for. But for their difference, the energies are of the lower of flat and heaped, and a positive binding is a gain.", "known_errors": "This method missed our own marks against measurements. In r²SCAN+rVV10, dimers' binding on metals had a median error of 47% (0.09 eV; always guessing the measured median gives 34%), too strong in 6 of 14, with the right sign in 10 of 11 changes over 0.1 eV. Lone atoms' binding, nearly all on metals, had a median error of 26% (0.53 eV; always guessing the measured median gives 15%), too strong in 21 of 26, with the right sign in 48 of 62 changes over 0.1 eV. Whether the flat cluster of six is the lower gave the observed wetting in 50 of 59 pairs, and wrongly said 'wets' in 9 and 'does not wet' in 0, while guessing that metals alone are wetted gets 50. No nitride, silica or passivated face was among these. A search of twice the effort from another seed, on 25 random pairs of this sort, ended over 0.1 eV lower for 8 of 129 structures and as much higher for 1 (by at most 1.2 eV, or 11% of that one's binding against free atoms). It found 6 forms that the first hadn't, and missed 3. With a denser mesh (and a metal one layer thicker) or a wider sheet, the binding per atom of 12 clusters of four against free atoms moved by at most 0.09 eV (2%). Heaped less flat moved by at most 0.11 eV (10% of its mean size), but for one case whose new search missed the lowest heap, by 2.0 eV.", "doubts": ["Some of these results are doubtful; see the notes after them."], "note": "Its heaped form reaches 2.4 Å deeper than the flat one, into the surface or a hollow of it, and so isn't a mound on top.", "energies_eV": {"heaped less flat, for the whole cluster (positive if flat is lower)": {"r²SCAN+rVV10": 0.38, "PBEsol": 0.11, "rev-vdW-DF2": 0.3}, "binding per atom, against lone adatoms": {"r²SCAN+rVV10": 0.09, "PBEsol": -0.25, "rev-vdW-DF2": 0.17}, "binding of the last atom, against a lone adatom": {"r²SCAN+rVV10": 0.32, "PBEsol": 0.01, "rev-vdW-DF2": 0.4}, "energy per atom over the bulk metal": {"r²SCAN+rVV10": 0.49, "PBEsol": 0.55, "rev-vdW-DF2": 0.48}, "binding per atom, against free atoms": {"r²SCAN+rVV10": 3.65, "PBEsol": 3.53, "rev-vdW-DF2": 3.12}}, "agreement_on_the_sign": {"heaped less flat, for the whole cluster (positive if flat is lower)": "all 3 methods agree", "binding per atom, against lone adatoms": "the methods disagree"}, "structures_in_r²SCAN+rVV10": {"surface_cell_ang": [[10.87, 0.0], [0.0, 10.87]], "flat": {"shape": "planar", "raised_atoms": 0, "distances_between_neighbours_ang": [2.4, 2.4, 2.67], "each_atom's_nearest_in_the_slab_ang": ["Si 2.29, Si 2.38, Si 2.43", "Si 2.46, Si 2.47", "Si 2.28, Si 2.40, Si 2.46"], "heights_over_the_clean_slab's_highest_atom_but_H_ang": [0.67, 0.57, 0.71], "largest_move_of_a_slab_atom_but_H_ang": 0.78, "bader_charge_e": 0.05, "atoms'_Hirshfeld_moments_muB": [0.0, 0.0, 0.0], "moment_of_the_cell_muB": 1.0, "highest_filled_and_lowest_empty_level_on_the_mesh_from_the_vacuum_eV": [-4.99, -4.41], "binding_within_the_cluster_lifted_off_and_frozen_eV": 3.76, "binding_of_that_frozen_cluster_to_the_slab_eV": 7.18, "distance_to_its_periodic_image_ang": 8.5, "atoms_from_its_middle_ang": ["Cu -0.48 1.41 0.02", "Cu -0.93 -0.94 -0.08", "Cu 1.41 -0.47 0.06"], "nearest_slab_atoms_ang": ["Si 3.48 -0.05 -0.82", "Si -0.03 3.50 -0.81", "Si -2.57 0.72 -0.90", "Si 0.73 -2.56 -0.89", "Si -1.03 1.86 -2.30", "Si 1.85 -1.01 -2.31"]}, "heaped": {"shape": "planar", "raised_atoms": 1, "distances_between_neighbours_ang": [2.47, 2.57], "each_atom's_nearest_in_the_slab_ang": ["Si 2.37, Si 2.37, Si 2.40, Si 2.40, Si 2.42, Si 2.43", "Si 2.39, Si 2.52", "Si 2.27, Si 2.29, Si 2.42"], "heights_over_the_clean_slab's_highest_atom_but_H_ang": [-1.88, 0.56, 0.78], "largest_move_of_a_slab_atom_but_H_ang": 0.75, "bader_charge_e": -0.03, "atoms'_Hirshfeld_moments_muB": [0.0, 0.0, 0.0], "moment_of_the_cell_muB": 1.0, "highest_filled_and_lowest_empty_level_on_the_mesh_from_the_vacuum_eV": [-5.12, -4.5], "binding_within_the_cluster_lifted_off_and_frozen_eV": 3.25, "binding_of_that_frozen_cluster_to_the_slab_eV": 7.3, "distance_to_its_periodic_image_ang": 8.4, "atoms_from_its_middle_ang": ["Cu -0.47 -0.51 -1.70", "Cu 0.18 -0.97 0.74", "Cu 0.29 1.49 0.96"], "nearest_slab_atoms_ang": ["Si 1.06 3.44 0.08", "Si -1.62 0.64 0.02", "Si -1.32 -2.54 -2.58", "Si 1.72 -2.67 0.06", "Si 1.57 0.34 -2.63", "Si 0.08 1.81 -1.43", "Si -2.78 -1.10 -1.25", "Si 0.10 -1.08 -3.99"]}}, "lone_adatom": {"binding_against_the_free_atom_eV": {"r²SCAN+rVV10": 3.56, "PBEsol": 3.77, "rev-vdW-DF2": 2.95}, "in_r²SCAN+rVV10": {"each_atom's_nearest_in_the_slab_ang": ["Si 2.32, Si 2.32, Si 2.32, Si 2.36, Si 2.36, Si 2.37"], "heights_over_the_clean_slab's_highest_atom_but_H_ang": [-2.16], "largest_move_of_a_slab_atom_but_H_ang": 0.94, "bader_charge_e": -0.3, "atoms'_Hirshfeld_moments_muB": [0.0], "moment_of_the_cell_muB": 0.0, "work_function_eV": 4.86}}, "free_atom's_unpaired_electrons": {"r²SCAN+rVV10": 1.0, "PBEsol": 1.0, "rev-vdW-DF2": 1.0, "HSE06+D3(BJ)": 1.0}, "bulk_metal_cohesive_energy_eV": {"r²SCAN+rVV10": 4.14, "PBEsol": 4.08, "rev-vdW-DF2": 3.6}, "clean_slab_in_r²SCAN+rVV10": {"band_edges_from_the_vacuum_on_a_2x2_mesh_through_Gamma_eV": [-5.36, -4.98]}, "other_runs": "Those of the lone adatom, the clean slab and the other references are in this pair's record of two atoms, and each smaller cluster's in its own.", "notes_on_the_results": {"doubts": ["Under the lone adatom, a slab atom over 4.5 Å away moved by 0.8 Å, so its energy may include a change of the surface itself.", "The lone adatom lies 2.2 Å below the slab's highest atom but H, and so in the surface or a hollow of it.", "Under the flat cluster of 2, a slab atom over 4.5 Å away moved by 0.5 Å, so its energy may include a change of the surface itself.", "Under the heaped cluster of 2, a slab atom over 4.5 Å away moved by 0.5 Å, so its energy may include a change of the surface itself.", "An atom of the heaped cluster of 2 lies 1.8 Å below the slab's highest atom but H, and so in the surface or a hollow of it.", "Under the heaped cluster, a slab atom over 4.5 Å away moved by 0.5 Å, so its energy may include a change of the surface itself.", "An atom of the heaped cluster lies 1.9 Å below the slab's highest atom but H, and so in the surface or a hollow of it.", "In r²SCAN+rVV10 the lone adatom has sunk into the surface, while 3 of the 3 atoms of the cluster that the energies use lie over 1.5 Å higher. So its bindings against lone adatoms include the cost of bringing those up, and don't say how atoms bind when they meet on top of the surface.", "The lone adatom is only metastable. A separate search found one that stretches or opens a bond of the surface, and is more strongly bound by 0.15 eV in PBEsol (4% of its binding) and 0.18 eV in r²SCAN+rVV10 (5% of its binding).", "The program questioned the state or energy of the lone adatom in HSE06+D3(BJ) (dispersion_reference_change), the flat cluster of 2 in HSE06+D3(BJ) (dispersion_reference_change), the heaped cluster of 2 in HSE06+D3(BJ) (dispersion_reference_change) and the clean slab in HSE06+D3(BJ) (dispersion_reference_change)."]}, "run_times": ["relaxations with a learned potential, and not DFT, 4 runs (75 atoms): 1 to 15 s each on one shared H100.", "search for a cluster's structures on the learned potential PET-MAD-S v1.6.0 (75 atoms): 479 s on 8 vCPUs (AMD EPYC).", "search for a cluster's structures on the learned potential PET-OMat-S v1.0.0 (75 atoms): 309 s on 8 vCPUs (AMD EPYC).", "r²SCAN+rVV10 points of a first look at a cluster, in the DFT code, 6 runs (75 atoms): 57 to 159 s each on 8 vCPUs (AMD EPYC, Intel Xeon).", "r²SCAN+rVV10 points of a first look at a cluster (first steps chosen on PET-MAD-S v1.6.0, corrected to them), in the DFT code, 7 runs (75 atoms): 93 to 247 s each on 8 vCPUs (AMD EPYC, Intel Xeon).", "r²SCAN+rVV10 points of a first look at a cluster (first steps chosen on PET-OMat-S v1.0.0, corrected to them), in the DFT code, 6 runs (75 atoms): 63 to 199 s each on 8 vCPUs (AMD EPYC, Intel Xeon).", "r²SCAN+rVV10 points that relax a cluster (first steps chosen on PET-OMat-S v1.0.0, corrected to them), in the DFT code, 5 runs (75 atoms): 120 to 387 s each on 8 vCPUs (AMD EPYC, Intel Xeon).", "r²SCAN+rVV10 points that relax a cluster, in the DFT code (75 atoms): 49 s on 8 vCPUs (Intel Xeon).", "r²SCAN+rVV10 points that relax a cluster (first steps chosen on PET-MAD-S v1.6.0, corrected to them), in the DFT code, 2 runs (75 atoms): 176 to 246 s each on 8 vCPUs (AMD EPYC, Intel Xeon).", "r²SCAN+rVV10 points that relax a cluster, with the search for lower states (first steps chosen on PET-OMat-S v1.0.0, corrected to them), in the DFT code (75 atoms): 1,147 s on 16 vCPUs (Intel Xeon).", "r²SCAN+rVV10 points that relax a cluster, with the search for lower states (first steps chosen on PET-MAD-S v1.6.0, corrected to them), in the DFT code (75 atoms): 224 s on 16 vCPUs (AMD EPYC).", "search for a cluster's structures at the lone adatom's depth, on the learned potential PET-MAD-S v1.6.0, 2 runs (75 atoms): 99 to 142 s each on 16 vCPUs (AMD EPYC, Intel Xeon).", "search for a cluster's structures at the lone adatom's depth, on the learned potential PET-OMat-S v1.0.0, 2 runs (75 atoms): 133 s each on 16 vCPUs (AMD EPYC, Intel Xeon).", "r²SCAN+rVV10 points of a first look at a cluster (first steps chosen on PET-MAD-S v1.6.0, corrected to them), in the DFT code, 7 runs (75 atoms): 18 to 35 s each on one H100.", "r²SCAN+rVV10 points of a first look at a cluster (first steps chosen on PET-OMat-S v1.0.0, corrected to them), in the DFT code, 5 runs (75 atoms): 16 to 29 s each on one H100.", "r²SCAN+rVV10 points that relax a cluster (first steps chosen on PET-MAD-S v1.6.0, corrected to them), in the DFT code, 2 runs (75 atoms): 19 to 22 s each on one H100.", "PBEsol points that relax a cluster, with the search for lower states (first steps chosen on PET-OMat-S v1.0.0, corrected to them), in the DFT code (75 atoms): 142 s on 16 vCPUs (AMD EPYC).", "rev-vdW-DF2 points that relax a cluster, with the search for lower states (first steps chosen on PET-OMat-S v1.0.0, corrected to them), in the DFT code (75 atoms): 249 s on 16 vCPUs (AMD EPYC).", "r²SCAN+rVV10 single points of a cluster lifted off its slab, with the search for lower states, in the DFT code, 2 runs (3 atoms): 43 to 84 s each on 8 vCPUs (AMD EPYC, Intel Xeon).", "PBEsol points that relax a cluster, with the search for lower states (first steps chosen on PET-MAD-S v1.6.0, corrected to them), in the DFT code (75 atoms): 119 s on 16 vCPUs (Intel Xeon).", "rev-vdW-DF2 points that relax a cluster, with the search for lower states (first steps chosen on PET-MAD-S v1.6.0, corrected to them), in the DFT code (75 atoms): 149 s on 16 vCPUs (Intel Xeon)."]}